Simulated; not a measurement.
{"reaction": "Rh(EtCp)(chd) + Br → Rh(cyclo[CH2CHCHCHCHCH])(EtCp) + HBr", "what": "Abstraction in the gas: Br takes H from C.", "abbreviations": {"EtCp": "ethylcyclopentadienyl, C7H9", "chd": "1,3-cyclohexadiene, C6H8"}, "about": "One reaction of two uncharged molecules in the gas. The first is a precursor for atomic layer or chemical vapour deposition, a fragment of one or the product of its earlier exchanges, and the other a co-reactant, etchant, by-product or radical that it may meet. Such reactions run where doses overlap, and are only analogues of those on a surface. The reaction was listed by rule, so the same pair may react faster in another way, and its molecules may never have been made. Each is taken as a monomer, though some, such as BH3 and many of Al's, dimerise. Formulas show which atoms are joined, and no multiple bonds.", "method": {"program": "PySCF 2.15.1, in Gaussian basis sets with density fitting. Elements beyond Kr have scalar-relativistic core potentials, and lighter ones no relativity.", "search": "The learned potential OrbMol-v2 searched each molecule's shapes, conformers and spins. It sought the path from random guesses with the bonds half made, and by drawing the free molecules together, and followed each saddle down on both sides. Isomers of one complex are taken to interconvert freely.", "structures": "The lowest few forms of each molecule and the lowest path's saddles were relaxed in ωB97X-D3(BJ), in def2-TZVP with def2-SVP on C and H. So were that path's intermediates, and the reactants' complex and the deepest one where the potential binds them by over 34 kJ/mol, in one whole spin. That functional also gave the harmonic vibrations (by finite differences), the dipoles, the Mayer bond orders and the Hirshfeld charges, whose free atoms are spherical, spin-restricted Hartree–Fock ones.", "energies": "Single points on those structures in def2-TZVPD, with no counterpoise correction. ωB97M-V is the main method, and each molecule has the spin that is lowest in it. Open shells are unrestricted, and so is a singlet saddle, pair's complex or molecule with a partly filled d shell, where ωB97X-D3(BJ) finds that lower. Those states were tested for stability only in that functional, from which the others start. The d⁰ molecules of Cr, Ru and Os were tested too, unless a doubt says otherwise, but are taken as open shells only where all four functionals prefer that by 8 kJ/mol or more, since exact exchange favours it. Other singlet molecules are restricted and untested. r²SCAN has no exact exchange, and usually puts barriers too low. Spin–orbit coupling is left out, but for the levels of free O, OH and halogen atoms, which are from separate first-order PBE0 runs in our DFT code.", "thermal_terms": "Ideal gases at 1 bar, of rigid rotors with unscaled harmonic vibrations, each in one conformer. The entropy of modes under about 100 cm⁻¹ is damped by Grimme's formula. All the methods share these terms.", "rates": "Transition-state theory from the free reactants over each saddle, with Eckart's tunnelling. That is in series with their meeting, as hard spheres 5 Å across, and with the products' parting, by detailed balance with such a meeting (or for a single product, with its falling apart at kT/h). They're forward rates, in the limit of high pressure, with any complex in a steady state. An error of 10 kJ/mol changes one eightfold at 300 °C. The shared entropies' error can be tenfold too, and isn't in the spread."}, "known_errors": ["Against measurements on small molecules, ωB97M-V missed three of our five marks. Its reaction enthalpies are off by 7 kJ/mol on average (8%) in 27 cases with no transition metal, which passed, and by 20 (24%) in 14 with one, which missed. Its 16 rates of abstraction are off threefold on average, which passed. Its 12 other rates are off twentyfold, and their changes between like cases by 106%, which missed. The worst are its only two of transition metals: Ti(NMe2)4 with NH3 is ten million times too slow, for no known reason, and Fe(CO)4 with H2, which changes spin, 20,000 times too fast. Its 20 activation energies are off by 7 kJ/mol (42%), which missed. In that order CCSD(T), which lacks that Ti case, is off by 6%, 16%, elevenfold, eightfold and 21%. Four more cases have no calculated rate. Nearly all the rates are of silanes and germanes, and none is of Mo, W, Ru, Rh or Ir, nor of an exchange between centres, a silylation, an addition to an oxo or a transfer of O.", "In 47 random cases with a rate, most of them small, a separate search from other random starts gave one over ten times higher in 1 (2%), by 300,000 times, and over ten times lower in 2.", "DFT refines only the potential's lowest saddle for a stage, unless that fails. "], "molecules": {"Rh(EtCp)(chd)": {"spin": "singlet", "reacting_bonds": ["C–H 1.11 Å, order 0.94"], "charges_e": ["Rh +0.33", "C -0.08"], "dipole_D": 0.2, "symmetry_number": 1}, "Br": {"spin": "doublet", "dipole_D": 0.0, "symmetry_number": 1}, "Rh(cyclo[CH2CHCHCHCHCH])(EtCp)": {"spin": "doublet", "charges_e": ["Rh +0.30"], "dipole_D": 0.47, "symmetry_number": 1}, "HBr": {"spin": "singlet", "reacting_bonds": ["Br–H 1.42 Å, order 0.99"], "charges_e": ["Br -0.10"], "dipole_D": 0.95, "symmetry_number": 1}}, "reaction_enthalpy_at_298_K_kJ_mol": {"ωB97M-V": -21.1, "PW6B95-D3(BJ)": -29.8, "PBE0-D3(BJ)": -23.4, "r²SCAN-D4": -32.9, "range": "11.8 kJ/mol, 44% of their mean size", "signs": "agree"}, "of_which_zero_point_kJ_mol": -19.2, "reaction_entropy_at_298_K_J_mol_K": 35.5, "ωB97M-V_reaction_free_energy_at_1_bar_kJ_mol": {"100 °C": -34.3, "200 °C": -37.9, "300 °C": -41.6, "400 °C": -45.2}, "paths": [{"whole_spin": "doublet", "tries": 224, "path": "The lowest found. A lower one may exist.", "stages": [{"saddle_between": "the reactants' complex and the products' complex, by descents on the potential, whose saddle is like this one", "imaginary_mode_cm-1": "807i", "enthalpy_over_the_free_reactants_at_298_K_kJ_mol": {"ωB97M-V": -10.7, "PW6B95-D3(BJ)": -33.6, "PBE0-D3(BJ)": -43.8, "r²SCAN-D4": -61.3, "range": "50.6 kJ/mol, 135% of their mean size", "signs": "agree"}, "of_which_zero_point_kJ_mol": -19.6, "entropy_at_298_K_J_mol_K": -123.2, "parting": ["C–H 1.44 Å, order 0.39"], "forming": ["Br–H 1.62 Å, order 0.60"], "charge_on_the_first_reactants_atoms_e": 0.26, "spin_on_them": 0.73, "structure_Å": "Rh 0.00 0.00 0.00; C -3.54 -0.96 -0.81; H -2.96 -1.46 -0.01; H -4.61 -1.12 -0.61; H -3.30 -1.47 -1.76; C -3.21 0.52 -0.88; H -3.49 1.01 0.07; H -3.81 1.01 -1.66; C -1.76 0.82 -1.15; C -0.98 1.86 -0.54; H -1.36 2.57 0.20; C 0.34 1.87 -1.11; H 1.16 2.54 -0.87; C 0.40 0.78 -2.02; H 1.28 0.48 -2.58; C -0.89 0.13 -2.05; H -1.15 -0.72 -2.67; C 0.04 -1.88 0.91; H -0.60 -2.70 0.58; C -0.39 -0.90 1.85; H -1.40 -0.91 2.27; C 0.55 0.17 2.04; H 0.20 1.04 2.60; C 2.03 -0.17 2.21; H 2.62 0.76 2.21; H 2.22 -0.67 3.18; C 2.44 -1.05 1.06; H 3.03 -0.14 0.12; H 3.40 -1.60 1.13; C 1.36 -1.70 0.35; H 1.62 -2.35 -0.49; Br 3.89 0.90 -0.79"}], "lowest_complexes_found": [{"what": "the reactants' complex", "enthalpy_over_the_free_reactants_at_298_K_kJ_mol": {"ωB97M-V": -130.9, "PW6B95-D3(BJ)": -133.6, "PBE0-D3(BJ)": -137.0, "r²SCAN-D4": -145.9, "range": "15.0 kJ/mol, 11% of their mean size", "signs": "agree"}, "entropy_at_298_K_J_mol_K": -113.5, "parting": ["C–H 1.10 Å, order 0.91"], "forming": ["Br–H 2.66 Å, order 0.00"], "other_bonds_between_the_two": ["Rh–Br 2.44 Å, order 0.74"], "charge_on_the_first_reactants_atoms_e": 0.31, "spin_on_them": 0.94}]}], "rates": {"°C": [100, 200, 300, 400], "log10_rate_constant_cm3_per_molecule_and_s": {"ωB97M-V": [-11.4, -11.6, -11.7, -11.7], "PW6B95-D3(BJ)": [-9.6, -9.6, -9.8, -10.1], "PBE0-D3(BJ)": [-9.6, -9.5, -9.5, -9.6], "r²SCAN-D4": [-9.6, -9.5, -9.5, -9.4], "range": [1.8, 2.1, 2.2, 2.3]}, "ωB97M-V_log10_chance_per_collision": [-1.9, -2.1, -2.2, -2.3], "ωB97M-V_limited_at_300_°C_by": "a saddle", "ωB97M-V_tunnelling_factor_at_the_highest_saddle": [1.0, 1.0, 1.0, 1.0]}, "doubts": ["Some of these results are doubtful; see the notes after them."], "notes_on_the_results": {"doubts": ["Its highest saddle lies below the free reactants in electronic energy, where transition-state theory overstates the rate. No barrier was sought on the way into the complex before it."]}, "run_times": ["search over shapes, conformers and spins, with the learned potential OrbMol-v2, 2 runs (30 to 31 atoms): 227 to 333 s each on 16 vCPUs (AMD EPYC).", "ωB97X-D3(BJ) relaxations and vibrations, and single points in four functionals, in PySCF, 2 runs (30 to 31 atoms): 4,658 to 6,337 s each on 16 vCPUs (AMD EPYC).", "ωB97X-D3(BJ) relaxations and vibrations, and single points in four functionals, in PySCF, 2 runs (1 to 2 atoms): 7 to 10 s each on 4 vCPUs (AMD EPYC).", "search over shapes, conformers and spins, with the learned potential OrbMol-v2 (2 atoms): 14 s on 4 vCPUs (AMD EPYC).", "search for a reaction's path, with the learned potential OrbMol-v2, 2 runs (32 atoms): 1,603 to 2,253 s each on 16 vCPUs (AMD EPYC).", "ωB97X-D3(BJ) saddle search and vibrations, and single points in four functionals, in PySCF (32 atoms): 14,042 s on 16 vCPUs (AMD EPYC).", "ωB97X-D3(BJ) relaxation of a complex, its vibrations, and single points in four functionals, in PySCF (32 atoms): 20,062 s on 16 vCPUs (AMD EPYC)."]}